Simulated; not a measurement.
{"material": "P6₃/m Sr₃GaN₃(0001) on P-3m1 HfS₂(0001)", "family": "junctions of semiconductors and insulators", "design": {"substrate": "HfS2", "film": "Sr3GaN3", "fit": 1}, "method": "One abrupt interface between two stoichiometric slabs in vacuum, at 0 K, with the film strained to the substrate. Each crystal was relaxed beforehand in r²SCAN+rVV10 in VASP. The learned potential PET-MAD ranked its faces and endings, and with D3 chose the arrangement, and but for a ferromagnet set the film's thinning and inner displacements and each slab's far face, which DFT holds as they are. r²SCAN+rVV10 in our DFT code (PAW, 480 eV, dipole correction) relaxed up to 6 Å on each side of the interface, and the same atoms of each slab alone, for up to three pairs of endings. The values are those of the pair with the highest work of separation less what its two cuts cost in the potential. Band edges are those of the unstrained bulk crystals in HSE06, plus any spin–orbit shift from r²SCAN in VASP, lined up by the atoms' potentials in each slab's middle, and followed to the interface along any field there.", "check_against_measurements": {"summary": "The valence offsets were compared with published measurements on 103 pairs, whatever face was measured, and the conduction offsets on 40, many of them derived from measured gaps. They were 0.91 and 0.93 eV off (root mean square). Half of the valence offsets were within 0.38 eV, but 19 missed by over 1 eV, and the worst by 3.9 eV. Sorted afterwards, those with a face that is said to be made neutral by a partly filled plane, or with a warning of a field, did no better than predicting no change, and those with a gap of over 6 eV were about 1.2 eV off. The work and the dipole are unchecked. About a fifth of the library was added after this comparison: most of its magnets, ordered alloys and semimetals, every crystal of over 24 atoms, and those with Pr, Nd or a noble gas.", "properties": {"valence offset": {"bar": "missed, with a mean error in a change of 0.92 eV, against a bar of 0.35 and 1.76 for predicting no change", "least_change_taken_as_resolved": "0.95 eV"}, "conduction offset": {"bar": "missed, with a mean error in a change of 0.70 eV, against a bar of 0.35 and 1.42 for predicting no change", "least_change_taken_as_resolved": "0.95 eV"}}}, "warnings": ["Nothing tests whether the two crystals would react, or whether this interface could be grown. Other faces, endings or oxygen contents can give very different values."], "caution": "Some of these results are doubtful; see the notes after them.", "substrate": {"formula": "HfS2", "space_group": "P-3m1", "lattice_lengths_A": [3.63, 3.63, 5.885], "face": "(0001)", "cells_in_the_ending": 1, "outer_planes_before_relaxing": "S, Hf at 1.4 Å, S at 2.9 Å", "hse06_gap_eV": 1.85, "spin_orbit_coupling_included": true, "bare_ionisation_energy_eV": 6.81, "bare_electron_affinity_eV": 4.96}, "film": {"formula": "Sr3GaN3", "space_group": "P6_3/m", "lattice_lengths_A": [7.549, 7.549, 5.401], "face": "(0001)", "cells_in_the_ending": 1, "outer_planes_before_relaxing": "Sr₃GaN₃, Sr₃GaN₃ at 2.7 Å", "hse06_gap_eV": 1.42, "spin_orbit_coupling_included": true, "bare_ionisation_energy_eV": 3.88, "bare_electron_affinity_eV": 2.46}, "fit": "1 cell of Sr₃GaN₃(0001) on 4 of HfS₂(0001), with [1-210] along [11-20], in 45.6 Å² and 111 atoms; the film is strained by −3.8% and −3.8% in the plane and +2.4% along its normal", "values": {"valence_offset_eV": 1.25, "conduction_offset_eV": 0.82, "work_of_separation_J_per_m2": 0.58, "shortest_distance_across_A": 3.18, "interface_dipole_eV": -1.68, "alignment": "staggered (type II), with the lower conduction edge in HfS₂ and the higher valence edge in Sr₃GaN₃"}, "standard_errors": {"valence_offset_eV": 0.2, "conduction_offset_eV": 0.2}, "definitions": {"valence_offset_eV": "The film's valence edge less the substrate's.", "conduction_offset_eV": "The film's conduction edge less the substrate's.", "work_of_separation_J_per_m2": "The energy to part the interface into two relaxed slabs, with the film still strained.", "shortest_distance_across_A": "The shortest distance between an atom of the substrate and one of the film.", "interface_dipole_eV": "How far joining raises the film's levels against the substrate's, from where a common vacuum level puts them.", "standard_errors": "Rough allowances for tied endings, a field in a slab or charge in r²SCAN's bands. They aren't statistical, and leave out the method's own error."}, "search": ["the learned potential PET-MAD, with D3's dispersion, relaxed 32 placings, and has a work of separation of 0.76 J/m² for this one", "HfS₂ ends, before relaxing and in one cell of its face, in S, Hf at 1.4 Å, S at 2.9 Å", "Sr₃GaN₃ ends, before relaxing and in one cell of its face, in Sr₃GaN₃, Sr₃GaN₃ at 2.7 Å"], "other_endings": [], "bonding": "shortest distance across 3.18 Å (Sr–S, the film's atom first); contacts within 1.17 times their covalent radii and 0.7 Å of both atoms' shortest: Sr–S 11.0 per nm² at 3.18–3.43 Å", "structure": {"cell_A": [[7.26, 0.0, 0.0], [-3.63, 6.287, 0.0], [0.0, 0.0, 60.48]], "symbols": "S Hf S S Hf S S Hf S S Hf S S Hf S S Hf S S Hf S S Hf S S Hf S S Hf S S Hf S S Hf S S Hf S S Hf S S Hf S S Hf S Sr Sr Sr Ga N N N Sr Sr Sr Ga N N N Sr Sr Sr Ga N N N Sr Sr Sr Ga N N N Sr Sr Sr Ga N N N Sr Sr Sr Ga N N N Sr Sr Sr Ga N N N Sr Sr Sr Ga N N N Sr Sr Sr Ga N N N", "substrate_atoms": 48, "positions_from_the_learned_potential_A": [[1.81, 1.04, 7.44], [3.62, 6.27, 8.87], [-0.0, 2.09, 10.31], [1.81, 1.05, 13.32], [0.0, 0.0, 14.76], [-0.0, 2.1, 16.19], [1.81, 1.05, 19.2], [0.0, 0.0, 20.64], [-0.0, 2.1, 22.08], [1.83, 1.1, 25.03], [0.03, 0.04, 26.46], [0.05, 2.14, 28.01], [-0.0, 4.18, 7.44], [5.44, 3.13, 8.87], [-1.82, 5.23, 10.31], [-0.0, 4.19, 13.32], [5.44, 3.14, 14.76], [-1.81, 5.24, 16.19], [-0.0, 4.19, 19.2], [5.44, 3.14, 20.64], [-1.81, 5.24, 22.08], [0.05, 4.21, 25.02], [-1.77, 3.2, 26.45], [-1.76, 5.29, 27.9], [5.44, 1.04, 7.44], [-0.01, 6.27, 8.87], [3.63, 2.09, 10.31], [5.44, 1.05, 13.32], [3.63, 0.0, 14.76], [3.63, 2.1, 16.19], [5.44, 1.05, 19.2], [3.63, 0.0, 20.64], [3.63, 2.1, 22.08], [5.5, 1.11, 25.03], [3.67, 0.04, 26.4], [3.68, 2.13, 27.9], [3.63, 4.18, 7.44], [1.81, 3.13, 8.87], [1.81, 5.23, 10.31], [3.63, 4.19, 13.32], [1.81, 3.14, 14.76], [1.81, 5.24, 16.19], [3.63, 4.19, 19.2], [1.81, 3.14, 20.64], [1.81, 5.24, 22.08], [3.67, 4.24, 25.04], [1.86, 3.18, 26.45], [1.84, 5.29, 27.91], [-0.55, 4.21, 52.91], [2.32, 1.82, 52.91], [6.07, 0.53, 52.91], [3.83, 4.28, 53.04], [-2.42, 5.87, 52.89], [4.7, 2.6, 52.89], [1.94, 4.36, 52.88], [4.56, 2.35, 50.18], [1.79, 4.61, 50.19], [-2.13, 5.88, 50.18], [0.19, 2.19, 50.22], [6.36, 0.65, 50.21], [-0.58, 3.9, 50.21], [2.07, 2.0, 50.21], [-0.53, 4.15, 47.44], [2.26, 1.84, 47.44], [6.12, 0.58, 47.43], [3.83, 4.28, 47.44], [-2.37, 5.83, 47.44], [4.63, 2.59, 47.44], [1.96, 4.43, 47.44], [4.55, 2.32, 44.67], [1.77, 4.63, 44.67], [-2.1, 5.89, 44.67], [0.2, 2.19, 44.67], [6.39, 0.64, 44.67], [-0.61, 3.88, 44.67], [2.07, 2.04, 44.67], [-0.53, 4.15, 41.91], [2.26, 1.84, 41.91], [6.12, 0.58, 41.9], [3.83, 4.28, 41.91], [-2.37, 5.83, 41.91], [4.63, 2.59, 41.91], [1.96, 4.43, 41.9], [4.55, 2.32, 39.14], [1.77, 4.63, 39.14], [-2.1, 5.89, 39.14], [0.2, 2.19, 39.14], [6.39, 0.64, 39.14], [-0.61, 3.88, 39.14], [2.07, 2.04, 39.14], [-0.53, 4.15, 36.38], [2.26, 1.84, 36.37], [6.12, 0.58, 36.37], [3.83, 4.28, 36.38], [-2.37, 5.83, 36.38], [4.63, 2.59, 36.38], [1.96, 4.43, 36.37], [4.56, 2.33, 33.6], [1.77, 4.62, 33.61], [-2.11, 5.88, 33.6], [0.19, 2.18, 33.6], [6.36, 0.64, 33.64], [-0.6, 3.89, 33.66], [2.07, 2.01, 33.65], [-0.54, 4.19, 30.71], [2.29, 1.81, 30.75], [6.07, 0.54, 30.74], [3.82, 4.27, 30.92], [-2.42, 5.86, 31.02], [4.69, 2.6, 31.02], [1.93, 4.36, 31.02]], "relaxed_positions_A": [[1.81, 1.04, 7.44], [3.62, 6.27, 8.87], [-0.0, 2.09, 10.31], [1.81, 1.05, 13.32], [0.0, 0.0, 14.76], [0.0, 2.1, 16.19], [1.81, 1.05, 19.2], [0.0, 0.0, 20.64], [0.0, 2.1, 22.08], [1.83, 1.1, 25.05], [0.03, 0.03, 26.48], [0.05, 2.14, 28.03], [-0.0, 4.18, 7.44], [5.44, 3.13, 8.87], [-1.82, 5.23, 10.31], [0.0, 4.19, 13.32], [5.44, 3.14, 14.76], [-1.81, 5.24, 16.19], [0.0, 4.19, 19.2], [5.44, 3.14, 20.64], [-1.81, 5.24, 22.08], [0.05, 4.21, 25.05], [-1.78, 3.21, 26.48], [-1.77, 5.3, 27.93], [5.44, 1.04, 7.44], [-0.01, 6.27, 8.87], [3.63, 2.09, 10.31], [5.44, 1.05, 13.32], [3.63, 0.0, 14.76], [3.63, 2.1, 16.19], [5.44, 1.05, 19.2], [3.63, 0.0, 20.64], [3.63, 2.1, 22.08], [5.5, 1.11, 25.05], [3.67, 0.04, 26.43], [3.68, 2.13, 27.93], [3.63, 4.18, 7.44], [1.81, 3.13, 8.87], [1.81, 5.23, 10.31], [3.63, 4.19, 13.32], [1.81, 3.14, 14.76], [1.81, 5.24, 16.19], [3.63, 4.19, 19.2], [1.81, 3.14, 20.64], [1.81, 5.24, 22.08], [3.67, 4.23, 25.05], [1.87, 3.19, 26.49], [1.84, 5.29, 27.93], [-0.55, 4.2, 52.9], [2.31, 1.81, 52.9], [6.07, 0.52, 52.9], [3.82, 4.27, 53.04], [-2.42, 5.86, 52.88], [4.69, 2.59, 52.88], [1.93, 4.36, 52.88], [4.55, 2.34, 50.18], [1.78, 4.61, 50.18], [-2.14, 5.88, 50.18], [0.19, 2.18, 50.21], [6.35, 0.65, 50.2], [-0.59, 3.9, 50.2], [2.06, 1.99, 50.2], [-0.54, 4.14, 47.43], [2.25, 1.83, 47.43], [6.11, 0.57, 47.43], [3.82, 4.28, 47.43], [-2.38, 5.82, 47.43], [4.63, 2.58, 47.43], [1.95, 4.42, 47.43], [4.55, 2.32, 44.66], [1.76, 4.63, 44.66], [-2.11, 5.88, 44.66], [0.19, 2.18, 44.66], [6.39, 0.63, 44.67], [-0.62, 3.87, 44.66], [2.06, 2.03, 44.67], [-0.54, 4.14, 41.9], [2.25, 1.83, 41.9], [6.11, 0.57, 41.9], [3.82, 4.28, 41.9], [-2.38, 5.82, 41.9], [4.63, 2.58, 41.9], [1.95, 4.42, 41.9], [4.55, 2.32, 39.13], [1.76, 4.63, 39.13], [-2.11, 5.88, 39.13], [0.19, 2.18, 39.13], [6.39, 0.63, 39.13], [-0.62, 3.87, 39.13], [2.06, 2.03, 39.14], [-0.54, 4.14, 36.37], [2.25, 1.83, 36.37], [6.11, 0.57, 36.37], [3.82, 4.28, 36.37], [-2.38, 5.82, 36.37], [4.63, 2.58, 36.37], [1.95, 4.42, 36.37], [4.55, 2.33, 33.61], [1.76, 4.61, 33.61], [-2.12, 5.88, 33.61], [0.19, 2.18, 33.57], [6.36, 0.64, 33.61], [-0.6, 3.89, 33.62], [2.06, 2.0, 33.61], [-0.55, 4.18, 30.72], [2.28, 1.81, 30.77], [6.07, 0.54, 30.75], [3.81, 4.27, 30.93], [-2.42, 5.85, 31.02], [4.67, 2.6, 31.02], [1.94, 4.37, 31.02]], "largest_force_eV_per_A": 0.028}, "notes_on_the_results": {"warnings": ["The slab of Sr₃GaN₃ carries a field, by which its levels are put 0.15 eV higher at the interface than in its middle. The values are less sure for that.", "In r²SCAN's narrower gaps the two crystals' bands overlap, so charge that passes between them may make the offsets too small."]}, "run_times": ["structure search with the learned potential PET-MAD and D3 (111 atoms): 142 s on 16 vCPUs (AMD EPYC).", "r²SCAN+rVV10 potentials and edges of a bulk crystal in our DFT code, 2 runs (3 to 14 atoms): 5 to 10 s each on 16 vCPUs (AMD EPYC).", "HSE06 band edges of a bulk crystal in our DFT code, 2 runs (3 to 14 atoms): 8 to 19 s each on 16 vCPUs (AMD EPYC).", "r²SCAN+rVV10 relaxation of a slab in our DFT code, 3 runs (48 to 111 atoms): 23 to 622 s each on 16 vCPUs (AMD EPYC).", "r²SCAN+rVV10 single point of a slab in our DFT code, 3 runs (48 to 111 atoms): 16 to 346 s each on 16 vCPUs (AMD EPYC, Intel Xeon)."]}